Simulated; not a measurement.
{"reaction": "Ta(CH3)3Cl2 + SiH4 → Ta(SiH3)(CH3)3Cl + HCl", "what": "Silylation in the gas: the SiH3 of SiH4 takes the place of Cl on Ta, and that leaves with its H.", "about": "One reaction of two uncharged molecules in the gas. The first is a precursor for atomic layer or chemical vapour deposition, a fragment of one or the product of its earlier exchanges, and the other a co-reactant, etchant, by-product or radical that it may meet. Such reactions run where doses overlap, and are only analogues of those on a surface. The reaction was listed by rule, so the same pair may react faster in another way, and its molecules may never have been made. Each is taken as a monomer, though some, such as BH3 and many of Al's, dimerise. Formulas show which atoms are joined, and no multiple bonds.", "method": {"program": "PySCF 2.15.1, in Gaussian basis sets with density fitting. Elements beyond Kr have scalar-relativistic core potentials, and lighter ones no relativity.", "search": "The learned potential OrbMol-v2 searched each molecule's shapes, conformers and spins. It sought the path from random guesses with the bonds half made, and by drawing the free molecules together, and followed each saddle down on both sides. Isomers of one complex are taken to interconvert freely.", "structures": "The lowest few forms of each molecule and the lowest path's saddles were relaxed in ωB97X-D3(BJ), in def2-TZVP with def2-SVP on C and H. So were that path's intermediates, and the reactants' complex and the deepest one where the potential binds them by over 34 kJ/mol, in one whole spin. That functional also gave the harmonic vibrations (by finite differences), the dipoles, the Mayer bond orders and the Hirshfeld charges, whose free atoms are spherical, spin-restricted Hartree–Fock ones.", "energies": "Single points on those structures in def2-TZVPD, with no counterpoise correction. ωB97M-V is the main method, and each molecule has the spin that is lowest in it. Open shells are unrestricted, and so is a singlet saddle, pair's complex or molecule with a partly filled d shell, where ωB97X-D3(BJ) finds that lower. Those states were tested for stability only in that functional, from which the others start. The d⁰ molecules of Cr, Ru and Os were tested too, unless a doubt says otherwise, but are taken as open shells only where all four functionals prefer that by 8 kJ/mol or more, since exact exchange favours it. Other singlet molecules are restricted and untested. r²SCAN has no exact exchange, and usually puts barriers too low. Spin–orbit coupling is left out, but for the levels of free O, OH and halogen atoms, which are from separate first-order PBE0 runs in our DFT code.", "CCSD(T)": "On restricted Hartree–Fock orbitals with a frozen core, in def2-TZVPP, plus MP2's change on going to def2-QZVPP. It isn't extrapolated to a complete basis. Transition metals' outer s and p shells, and the d shells of Ga to Br and In to I, are correlated in these valence bases with no counterpoise correction, which overbinds their saddles and complexes (by up to 26 kJ/mol, or 39%, in a few tests in MP2).", "thermal_terms": "Ideal gases at 1 bar, of rigid rotors with unscaled harmonic vibrations, each in one conformer. The entropy of modes under about 100 cm⁻¹ is damped by Grimme's formula. All the methods share these terms.", "rates": "Transition-state theory from the free reactants over each saddle, with Eckart's tunnelling. That is in series with their meeting, as hard spheres 5 Å across, and with the products' parting, by detailed balance with such a meeting (or for a single product, with its falling apart at kT/h). They're forward rates, in the limit of high pressure, with any complex in a steady state. An error of 10 kJ/mol changes one eightfold at 300 °C. The shared entropies' error can be tenfold too, and isn't in the spread."}, "known_errors": ["Against measurements on small molecules, ωB97M-V missed three of our five marks. Its reaction enthalpies are off by 7 kJ/mol on average (8%) in 27 cases with no transition metal, which passed, and by 20 (24%) in 14 with one, which missed. Its 16 rates of abstraction are off threefold on average, which passed. Its 12 other rates are off twentyfold, and their changes between like cases by 106%, which missed. The worst are its only two of transition metals: Ti(NMe2)4 with NH3 is ten million times too slow, for no known reason, and Fe(CO)4 with H2, which changes spin, 20,000 times too fast. Its 20 activation energies are off by 7 kJ/mol (42%), which missed. In that order CCSD(T), which lacks that Ti case, is off by 6%, 16%, elevenfold, eightfold and 21%. Four more cases have no calculated rate. Nearly all the rates are of silanes and germanes, and none is of Mo, W, Ru, Rh or Ir, nor of an exchange between centres, a silylation, an addition to an oxo or a transfer of O.", "In 47 random cases with a rate, most of them small, a separate search from other random starts gave one over ten times higher in 1 (2%), by 300,000 times, and over ten times lower in 2.", "DFT refines only the potential's lowest saddle for a stage, unless that fails. "], "molecules": {"Ta(CH3)3Cl2": {"spin": "singlet", "reacting_bonds": ["Ta–Cl 2.33 Å, order 1.11"], "charges_e": ["Ta +0.68"], "dipole_D": 0.05, "symmetry_number": 6}, "SiH4": {"spin": "singlet", "reacting_bonds": ["H–Si 1.48 Å, order 0.96"], "dipole_D": 0.0, "symmetry_number": 12}, "Ta(SiH3)(CH3)3Cl": {"spin": "singlet", "reacting_bonds": ["Ta–Si 2.58 Å, order 1.01"], "charges_e": ["Ta +0.59"], "dipole_D": 2.05, "symmetry_number": 1}, "HCl": {"spin": "singlet", "reacting_bonds": ["H–Cl 1.28 Å, order 0.99"], "dipole_D": 1.26, "symmetry_number": 1}}, "reaction_enthalpy_at_298_K_kJ_mol": {"ωB97M-V": 177.2, "PW6B95-D3(BJ)": 178.0, "PBE0-D3(BJ)": 169.8, "r²SCAN-D4": 184.5, "CCSD(T)": 180.0, "range": "14.7 kJ/mol, 8% of their mean size", "signs": "agree"}, "of_which_zero_point_kJ_mol": -2.4, "reaction_entropy_at_298_K_J_mol_K": 5.0, "ωB97M-V_reaction_free_energy_at_1_bar_kJ_mol": {"100 °C": 174.6, "200 °C": 172.8, "300 °C": 170.5, "400 °C": 168.0}, "paths": [{"whole_spin": "singlet", "tries": 128, "path": "The lowest found. A lower one may exist.", "stages": [{"saddle_between": "the reactants' complex and the products' complex, by descents in DFT", "imaginary_mode_cm-1": "58i", "enthalpy_over_the_free_reactants_at_298_K_kJ_mol": {"ωB97M-V": 186.8, "PW6B95-D3(BJ)": 181.1, "PBE0-D3(BJ)": 169.8, "r²SCAN-D4": 182.2, "CCSD(T)": 189.8, "range": "20.0 kJ/mol, 11% of their mean size", "signs": "agree"}, "of_which_zero_point_kJ_mol": 0.8, "entropy_at_298_K_J_mol_K": -139.8, "parting": ["Ta–Cl 3.23 Å, order 0.22", "H–Si 2.17 Å, order 0.07"], "forming": ["Ta–Si 2.61 Å, order 0.97", "H–Cl 1.33 Å, order 0.80"], "charge_on_the_first_reactants_atoms_e": 0.03, "structure_Å": "Ta 0.00 0.00 0.00; C 0.82 -0.88 1.79; H 0.61 -1.91 2.13; H 1.91 -0.78 1.62; H 0.57 -0.19 2.62; C -1.69 0.04 -1.34; H -2.33 -0.82 -1.55; H -2.33 0.87 -1.00; H -1.22 0.37 -2.29; C 1.13 -1.26 -1.27; H 0.76 -2.30 -1.27; H 2.18 -1.26 -0.94; H 1.09 -0.86 -2.30; Cl -1.68 1.97 1.93; Cl 0.97 2.07 -0.17; Si -1.89 -1.41 1.10; H -3.33 -1.29 0.71; H -1.30 -2.53 0.30; H -1.86 -1.83 2.53; H -1.77 0.69 1.63"}]}], "rates": {"°C": [100, 200, 300, 400], "log10_rate_constant_cm3_per_molecule_and_s": {"ωB97M-V": [-39.8, -34.0, -30.2, -27.5], "PW6B95-D3(BJ)": [-39.0, -33.4, -29.7, -27.0], "PBE0-D3(BJ)": [-37.4, -32.1, -28.6, -26.1], "r²SCAN-D4": [-39.2, -33.5, -29.8, -27.1], "CCSD(T)": [-40.2, -34.3, -30.5, -27.7], "range": [2.8, 2.2, 1.9, 1.6]}, "ωB97M-V_log10_chance_per_collision": [-30.4, -24.7, -20.9, -18.2], "ωB97M-V_limited_at_300_°C_by": "a saddle", "ωB97M-V_tunnelling_factor_at_the_highest_saddle": [1.0, 1.0, 1.0, 1.0]}, "run_times": ["search over shapes, conformers and spins, with the learned potential OrbMol-v2, 4 runs (2 to 18 atoms): 10 to 43 s each on 4 vCPUs (AMD EPYC, Intel Xeon).", "ωB97X-D3(BJ) relaxations and vibrations, and single points in four functionals, in PySCF, 2 runs (15 to 18 atoms): 556 to 813 s each on 8 vCPUs (AMD EPYC).", "ωB97X-D3(BJ) relaxations and vibrations, and single points in four functionals, in PySCF, 2 runs (2 to 5 atoms): 8 to 24 s each on 4 vCPUs (AMD EPYC).", "search for a reaction's path, with the learned potential OrbMol-v2, 2 runs (20 atoms): 549 to 570 s each on 16 vCPUs (AMD EPYC).", "ωB97X-D3(BJ) saddle search and vibrations, and single points in four functionals, in PySCF (20 atoms): 4,368 s on 8 vCPUs (Intel Xeon).", "CCSD(T) in a triple-zeta basis, and MP2 in that and a quadruple-zeta one, in PySCF, 2 runs (18 to 20 atoms): 3,435 to 5,724 s each on 32 vCPUs (AMD EPYC).", "CCSD(T) in a triple-zeta basis, and MP2 in that and a quadruple-zeta one, in PySCF (15 atoms): 2,307 s on 16 vCPUs (AMD EPYC).", "CCSD(T) in a triple-zeta basis, and MP2 in that and a quadruple-zeta one, in PySCF, 2 runs (2 to 5 atoms): 4 to 38 s each on 4 vCPUs (AMD EPYC)."]}